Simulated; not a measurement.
{"material": "Pnma ZrGe(001) on I4/mcm BaTe₂(101)", "family": "metals on semiconductors and insulators", "design": {"substrate": "BaTe2", "film": "ZrGe", "fit": 1}, "method": "One abrupt interface between two stoichiometric slabs in vacuum, at 0 K, with the film strained to the substrate. Indices are on the axes of each space group's standard setting. Each crystal was relaxed beforehand in r²SCAN+rVV10 in VASP. The learned potential PET-MAD ranked its faces and endings, and with D3 chose the arrangement, and but for magnetic metals and some other magnets set the film's thinning and inner displacements and each slab's far face, which DFT holds as they are. r²SCAN+rVV10 in our DFT code (PAW, 480 eV, dipole correction) relaxed up to 6 Å on each side of the interface, and the same atoms of each slab alone, for up to three pairs of endings. The values are those of the pair with the highest work of separation less the cost of its two cuts, which is the potential's less what the bare slabs gain in DFT. Band edges are those of the unstrained bulk crystals in HSE06, plus any spin–orbit shift from r²SCAN in VASP, lined up by the atoms' potentials in each slab's middle, and followed to the interface along any field there.", "check_against_measurements": {"summary": "The barriers were compared with published measurements on 249 pairs, whatever face was measured and with a pair's two barriers related by its measured gap, and were 0.45 eV off for electrons and 0.53 for holes (root mean square), with the largest misses on wide gaps. Their differences between two substrates under one metal beat predicting none, though for electrons only narrowly without the gaps of over 5 eV, but those between two metals on one substrate didn't: they were 0.44 eV off against 0.38, though 70% of those measured at 0.2 eV or more had the right sign. The works were compared with those of 62 pairs, mostly from liquid drops on ceramics or glass and then raised by 28% (the median by which the solid metals' calculated surface energies exceed their liquids' measured surface tensions), and were 0.76 J/m² too high on average, most of all on nitrides, SiC and diamond, and their differences were worse than predicting none (1.04 against 0.54 J/m²). The dipole is unchecked. Where two metals' barriers were calculated to differ by 0.65 eV or more, the measured difference was typically a third of that, so a ranking of metals is the calculation's, and may not hold in real contacts. The 25 electron barriers that were calculated at 0.6 eV or less, with 1.5 eV or more for holes, were 0.5 eV too low on average. About a fifth of the library was added after this comparison: most of its magnets, ordered alloys and semimetals, every crystal of over 24 atoms, and those with Pr, Nd or a noble gas. Eleven electron barriers with those metals, seven of them Cr's, were then 0.77 eV off, or 0.43 without Cr on BN, which was 2.2 eV too low. Three more were stopped unfinished.", "properties": {"electron barrier": {"bar": "missed, with an error in a change of substrate of 0.63 eV, against a bar of 0.40 and 1.31 for predicting no change", "least_change_taken_as_resolved": "0.65 eV"}, "hole barrier": {"bar": "missed, with an error in a change of substrate of 0.80 eV, against a bar of 0.40 and 1.71 for predicting no change", "least_change_taken_as_resolved": "0.8 eV"}}, "failed": {"a barrier's change between two metals on one substrate": "an error of 0.44 eV, against a bar of 0.40 and 0.38 for predicting no change", "work of separation": "an error in a change of 1.04 J/m², against a bar of 0.45 and 0.54 for predicting no change"}}, "known_limit": "Against measurements of liquid metals on crystals with a gap, this method's works of separation did worse than predicting no change. They are those of ideal, clean faces, and can be many times the measured ones, above all on diamond, SiC and nitrides.", "warnings": ["Nothing tests how far the two crystals would react in time, or whether this interface could be grown. Other faces, endings or oxygen contents can give very different values."], "caution": "Some of these results are doubtful; see the notes after them.", "substrate": {"formula": "BaTe2", "space_group": "I4/mcm", "lattice_lengths_A": [7.206, 7.206, 8.941], "face": "(101)", "cells_in_the_ending": 1, "outer_planes_before_relaxing": "Te, Ba at 0.6 Å, Te at 1.3 Å, Te at 2.8 Å", "on_the_relaxed_bare_face": "each element's outermost atom lies at a depth of 0.0 Å for Te and 0.4 Å for Ba", "hse06_gap_eV": 1.08, "r2scan_rvv10_gap_without_spin_orbit_coupling_eV": 0.75, "spin_orbit_coupling_included": true, "bare_ionisation_energy_eV": 4.14, "bare_electron_affinity_eV": 3.06}, "film": {"formula": "ZrGe", "space_group": "Pnma", "lattice_lengths_A": [7.081, 3.903, 5.399], "face": "(001)", "cells_in_the_ending": 1, "outer_planes_before_relaxing": "ZrGe, ZrGe at 1.2 Å, ZrGe at 2.8 Å", "on_the_relaxed_bare_face": "each element's outermost atom lies at a depth of 0.0 Å for Ge and 0.1 Å for Zr", "note": "The lattice lengths are the unstrained crystal's, and the bare levels the strained film's.", "bare_work_function_eV": 3.87}, "fit": "3 cells of ZrGe(001) on 2 of BaTe₂(101), with [100] along [010], in 82.8 Å² and 108 atoms; the film is strained by +1.8% and −1.9% in the plane and +0.3% along its normal", "values": {"electron_barrier_eV": 1.27, "hole_barrier_eV": -0.19, "work_of_separation_J_per_m2": 1.43, "shortest_distance_across_A": 2.66, "interface_dipole_eV": -0.46}, "standard_errors": {"electron_barrier_eV": 0.2, "hole_barrier_eV": 0.2, "interface_dipole_eV": 0.2}, "definitions": {"electron_barrier_eV": "The substrate's conduction edge less the Fermi level.", "hole_barrier_eV": "The Fermi level less the substrate's valence edge.", "work_of_separation_J_per_m2": "The energy to part the interface into two relaxed slabs, with the film still strained.", "shortest_distance_across_A": "The shortest distance between an atom of the substrate and one of the film.", "interface_dipole_eV": "How far joining raises the film's levels against the substrate's, from where a common vacuum level puts them.", "standard_errors": "Rough allowances for tied endings, a field in a slab, charge in r²SCAN's bands or a semimetal's gap on the k-mesh. They aren't statistical, and leave out the method's own error."}, "search": ["the learned potential PET-MAD, with D3's dispersion, relaxed 32 placings, and has a work of separation of 1.50 J/m² for this one", "BaTe₂ ends, before relaxing and in one cell of its face, in Te, Ba at 0.6 Å, Te at 1.3 Å, Te at 2.8 Å", "ZrGe ends, before relaxing and in one cell of its face, in ZrGe, ZrGe at 1.2 Å, ZrGe at 2.8 Å"], "other_endings": [], "bonding": "shortest distance across 2.66 Å (Ge–Te, the film's atom first); contacts within 1.17 times their covalent radii and 0.7 Å of both atoms' shortest: Ge–Te 1.2 per nm² at 2.66 Å, Zr–Te 9.7 per nm² at 2.90–3.13 Å, Ge–Ba 2.4 per nm² at 3.69–3.92 Å, Zr–Ba 1.2 per nm² at 4.13 Å", "structure": {"cell_A": [[3.83, 6.104, 0.0], [-9.727, 6.104, 0.0], [0.0, 0.0, 48.0]], "symbols": "Te Ba Te Te Ba Te Te Ba Te Te Ba Te Te Ba Te Te Ba Te Te Ba Te Te Ba Te Te Ba Te Te Ba Te Te Ba Te Te Ba Te Te Ba Te Te Ba Te Te Ba Te Te Ba Te Zr Ge Ge Zr Zr Ge Ge Zr Zr Ge Ge Zr Zr Ge Ge Zr Zr Ge Ge Zr Zr Ge Ge Zr Zr Ge Ge Zr Zr Ge Ge Zr Zr Ge Ge Zr Zr Ge Ge Zr Zr Ge Ge Zr Zr Ge Ge Zr Zr Ge Ge Zr Zr Ge Ge Zr Zr Ge Ge Zr", "substrate_atoms": 48, "positions_from_the_learned_potential_A": [[-5.57, 11.96, 6.56], [-5.39, 8.18, 7.29], [1.76, 4.55, 7.71], [-0.22, 3.31, 9.56], [-2.63, 5.92, 10.03], [-6.03, 6.91, 10.67], [-6.05, 9.21, 12.26], [0.29, 4.07, 12.9], [-8.83, 6.71, 13.53], [2.63, 5.69, 15.07], [-6.49, 8.33, 15.7], [-0.15, 3.18, 16.34], [-0.15, 5.51, 17.87], [-3.54, 6.48, 18.51], [-5.88, 9.11, 19.14], [-7.98, 8.1, 20.68], [-0.59, 4.63, 21.31], [2.8, 5.59, 21.95], [-3.97, 7.84, 23.62], [-7.37, 8.77, 24.02], [-0.03, 5.29, 24.74], [-2.05, 4.26, 27.81], [-5.03, 5.79, 26.95], [0.62, 2.94, 27.75], [-2.62, 5.86, 6.56], [-2.44, 2.07, 7.29], [-5.02, 4.55, 7.71], [-3.17, 9.41, 9.56], [-9.41, 5.92, 10.03], [0.74, 6.91, 10.67], [-3.1, 3.11, 12.26], [-6.49, 4.07, 12.9], [-2.05, 6.71, 13.53], [-4.15, 5.69, 15.07], [-3.54, 2.22, 15.7], [-3.1, 9.29, 16.34], [-6.93, 5.51, 17.87], [-0.59, 0.37, 18.51], [-2.93, 3.01, 19.14], [-1.2, 8.1, 20.68], [-3.54, 10.73, 21.31], [-3.98, 5.59, 21.95], [-1.0, 1.92, 23.35], [-0.58, 8.61, 24.04], [-7.5, 5.29, 24.8], [-6.06, 9.07, 27.27], [3.02, 6.26, 26.24], [-2.22, 8.22, 27.3], [0.43, 1.68, 41.36], [-0.19, 4.28, 41.44], [1.65, 7.21, 40.82], [2.26, 4.58, 40.25], [-0.74, 3.4, 38.83], [-0.18, 0.69, 38.78], [1.75, 3.77, 37.67], [1.18, 6.47, 37.57], [0.34, 1.53, 36.16], [-0.23, 4.22, 36.04], [1.69, 7.27, 34.99], [2.25, 4.58, 34.86], [-0.75, 3.41, 33.48], [-0.14, 0.75, 33.25], [1.76, 3.75, 32.31], [1.18, 6.46, 32.18], [0.3, 1.53, 30.58], [-0.21, 4.23, 30.71], [1.63, 7.18, 29.5], [2.31, 4.52, 29.54], [-2.81, 3.71, 41.36], [-3.44, 6.31, 41.44], [-1.59, 9.25, 40.82], [-0.99, 6.61, 40.25], [-3.99, 5.43, 38.83], [-3.43, 2.73, 38.78], [-1.49, 5.81, 37.67], [-2.06, 8.5, 37.57], [-2.9, 3.56, 36.16], [-3.47, 6.26, 36.04], [-1.55, 9.31, 34.99], [-0.99, 6.62, 34.86], [-3.99, 5.44, 33.44], [-3.4, 2.77, 33.26], [-1.52, 5.81, 32.27], [-2.07, 8.48, 32.14], [-2.85, 3.52, 30.63], [-3.57, 6.25, 30.51], [-1.49, 9.41, 29.59], [-1.03, 6.57, 29.46], [-6.05, 5.74, 41.36], [-6.68, 8.35, 41.44], [-4.83, 11.28, 40.82], [-4.23, 8.65, 40.25], [-7.23, 7.47, 38.83], [-6.67, 4.76, 38.78], [-4.73, 7.84, 37.67], [-5.3, 10.54, 37.57], [-6.15, 5.6, 36.16], [-6.71, 8.29, 36.04], [-4.8, 11.34, 34.99], [-4.23, 8.65, 34.86], [-7.22, 7.47, 33.48], [-6.66, 4.77, 33.36], [-4.74, 7.83, 32.29], [-5.3, 10.55, 32.16], [-6.21, 5.57, 30.82], [-6.72, 8.23, 30.64], [-4.74, 11.42, 29.53], [-4.22, 8.78, 29.5]], "relaxed_positions_A": [[-5.57, 11.96, 6.56], [-5.39, 8.18, 7.29], [1.76, 4.55, 7.71], [-0.22, 3.31, 9.56], [-2.63, 5.92, 10.03], [-6.03, 6.91, 10.67], [-6.05, 9.21, 12.26], [0.29, 4.07, 12.9], [-8.83, 6.71, 13.53], [2.63, 5.69, 15.07], [-6.49, 8.33, 15.7], [-0.15, 3.18, 16.34], [-0.15, 5.51, 17.87], [-3.54, 6.48, 18.51], [-5.88, 9.11, 19.14], [-7.98, 8.1, 20.68], [-0.59, 4.63, 21.31], [2.8, 5.59, 21.95], [-3.97, 7.84, 23.63], [-7.36, 8.77, 24.0], [-0.04, 5.28, 24.76], [-2.08, 4.25, 27.84], [-5.02, 5.81, 26.89], [0.62, 2.87, 27.8], [-2.62, 5.86, 6.56], [-2.44, 2.07, 7.29], [-5.02, 4.55, 7.71], [-3.17, 9.41, 9.56], [-9.41, 5.92, 10.03], [0.74, 6.91, 10.67], [-3.1, 3.11, 12.26], [-6.49, 4.07, 12.9], [-2.05, 6.71, 13.53], [-4.15, 5.69, 15.07], [-3.54, 2.22, 15.7], [-3.1, 9.29, 16.34], [-6.93, 5.51, 17.87], [-0.59, 0.37, 18.51], [-2.93, 3.01, 19.14], [-1.2, 8.1, 20.68], [-3.54, 10.73, 21.31], [-3.98, 5.59, 21.95], [-1.0, 1.93, 23.35], [-0.58, 8.64, 24.01], [-7.51, 5.28, 24.79], [-6.02, 9.09, 27.27], [3.0, 6.27, 26.2], [-2.18, 8.24, 27.28], [0.43, 1.63, 41.38], [-0.2, 4.23, 41.46], [1.65, 7.17, 40.84], [2.25, 4.53, 40.27], [-0.75, 3.35, 38.85], [-0.19, 0.65, 38.8], [1.75, 3.73, 37.7], [1.18, 6.43, 37.59], [0.34, 1.49, 36.18], [-0.23, 4.18, 36.06], [1.68, 7.23, 35.01], [2.25, 4.54, 34.88], [-0.73, 3.42, 33.49], [-0.14, 0.73, 33.26], [1.77, 3.73, 32.3], [1.19, 6.43, 32.2], [0.33, 1.5, 30.6], [-0.21, 4.21, 30.7], [1.64, 7.15, 29.52], [2.31, 4.49, 29.53], [-2.81, 3.67, 41.38], [-3.44, 6.27, 41.46], [-1.59, 9.2, 40.84], [-0.99, 6.57, 40.27], [-3.99, 5.39, 38.85], [-3.43, 2.68, 38.8], [-1.49, 5.76, 37.7], [-2.06, 8.46, 37.59], [-2.91, 3.52, 36.18], [-3.47, 6.21, 36.06], [-1.56, 9.26, 35.01], [-0.99, 6.57, 34.88], [-3.97, 5.44, 33.44], [-3.4, 2.75, 33.27], [-1.5, 5.8, 32.27], [-2.08, 8.47, 32.14], [-2.86, 3.51, 30.64], [-3.55, 6.24, 30.5], [-1.47, 9.37, 29.59], [-1.01, 6.56, 29.46], [-6.05, 5.7, 41.38], [-6.68, 8.3, 41.46], [-4.83, 11.24, 40.84], [-4.23, 8.6, 40.27], [-7.23, 7.42, 38.85], [-6.67, 4.72, 38.8], [-4.74, 7.8, 37.7], [-5.3, 10.49, 37.59], [-6.15, 5.55, 36.18], [-6.71, 8.25, 36.06], [-4.8, 11.3, 35.01], [-4.23, 8.61, 34.88], [-7.2, 7.47, 33.49], [-6.65, 4.75, 33.38], [-4.74, 7.82, 32.29], [-5.3, 10.51, 32.18], [-6.21, 5.52, 30.84], [-6.69, 8.2, 30.6], [-4.72, 11.41, 29.57], [-4.18, 8.78, 29.49]], "largest_force_eV_per_A": 0.038}, "notes_on_the_results": {"warnings": ["Alone, the slab of BaTe₂ carries a field, by which its bare levels were moved 0.31 eV.", "Alone, the slab of BaTe₂ has states deep in its gap, as a face that isn't fully reconstructed does. Its bare levels, the dipole and the work may therefore be far from a real surface's, and so may the line-up where the crystals hardly bond.", "The Fermi level has reached r²SCAN's own valence band, whose carriers hold it back, so the barriers are less sure. The edges are read just behind the relaxed atoms.", "A negative barrier's size isn't reliable, since the edges were corrected after the charge had settled, and the k-mesh misses the band's extremum. It means that there is little or no barrier, and that the other is about the gap.", "The joined cell has rearranged, moving an atom of Te in BaTe₂ by 2.0 Å, and another search could end elsewhere.", "Alone, the slab of BaTe₂ has rearranged, moving an atom of Te by 2.1 Å. Its bare levels are that slab's, and the work is measured against it."]}, "run_times": ["structure search with the learned potential PET-MAD and D3 (108 atoms): 149 s on 16 vCPUs (AMD EPYC).", "r²SCAN+rVV10 potentials and edges of a bulk crystal in our DFT code (6 atoms): 13 s on 16 vCPUs (Intel Xeon).", "HSE06 band edges of a bulk crystal in our DFT code (6 atoms): 25 s on 16 vCPUs (AMD EPYC).", "r²SCAN+rVV10 relaxation of a slab in our DFT code, 3 runs (48 to 108 atoms): 141 to 404 s each on 16 vCPUs (AMD EPYC).", "r²SCAN+rVV10 single point of a slab in our DFT code (108 atoms): 308 s on 60 vCPUs (Intel Xeon).", "r²SCAN+rVV10 single point of a slab in our DFT code, 2 runs (48 to 60 atoms): 91 to 196 s each on 16 vCPUs (AMD EPYC, Intel Xeon)."]}